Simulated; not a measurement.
{"reaction": "SiH2I2 + CH3C(O)OH → SiH2IOC(CH3)(O) + HI", "what": "Protolysis in the gas: the CH3C(O)O of CH3C(O)OH takes the place of I on Si, and that leaves with its H.", "about": "One reaction of two uncharged molecules in the gas. The first is a precursor for atomic layer or chemical vapour deposition, a fragment of one or the product of its earlier exchanges, and the other a co-reactant, etchant, by-product or radical that it may meet. Such reactions run where doses overlap, and are only analogues of those on a surface. The reaction was listed by rule, so the same pair may react faster in another way, and its molecules may never have been made. Each is taken as a monomer, though some, such as BH3 and many of Al's, dimerise. Formulas show which atoms are joined, and no multiple bonds.", "method": {"program": "PySCF 2.15.1, in Gaussian basis sets with density fitting. Elements beyond Kr have scalar-relativistic core potentials, and lighter ones no relativity.", "search": "The learned potential OrbMol-v2 searched each molecule's shapes, conformers and spins. It sought the path from random guesses with the bonds half made, and by drawing the free molecules together, and followed each saddle down on both sides. Isomers of one complex are taken to interconvert freely.", "structures": "The lowest few forms of each molecule and the lowest path's saddles were relaxed in ωB97X-D3(BJ), in def2-TZVP with def2-SVP on C and H. So were that path's intermediates, and the reactants' complex and the deepest one where the potential binds them by over 34 kJ/mol, in one whole spin. That functional also gave the harmonic vibrations (by finite differences), the dipoles, the Mayer bond orders and the Hirshfeld charges, whose free atoms are spherical, spin-restricted Hartree–Fock ones.", "energies": "Single points on those structures in def2-TZVPD, with no counterpoise correction. ωB97M-V is the main method, and each molecule has the spin that is lowest in it. Open shells are unrestricted, and so is a singlet saddle, pair's complex or molecule with a partly filled d shell, where ωB97X-D3(BJ) finds that lower. Those states were tested for stability only in that functional, from which the others start. The d⁰ molecules of Cr, Ru and Os were tested too, unless a doubt says otherwise, but are taken as open shells only where all four functionals prefer that by 8 kJ/mol or more, since exact exchange favours it. Other singlet molecules are restricted and untested. r²SCAN has no exact exchange, and usually puts barriers too low. Spin–orbit coupling is left out, but for the levels of free O, OH and halogen atoms, which are from separate first-order PBE0 runs in our DFT code.", "CCSD(T)": "On restricted Hartree–Fock orbitals with a frozen core, in def2-TZVPP, plus MP2's change on going to def2-QZVPP. It isn't extrapolated to a complete basis. Transition metals' outer s and p shells, and the d shells of Ga to Br and In to I, are correlated in these valence bases with no counterpoise correction, which overbinds their saddles and complexes (by up to 26 kJ/mol, or 39%, in a few tests in MP2).", "thermal_terms": "Ideal gases at 1 bar, of rigid rotors with unscaled harmonic vibrations, each in one conformer. The entropy of modes under about 100 cm⁻¹ is damped by Grimme's formula. All the methods share these terms.", "rates": "Transition-state theory from the free reactants over each saddle, with Eckart's tunnelling. That is in series with their meeting, as hard spheres 5 Å across, and with the products' parting, by detailed balance with such a meeting (or for a single product, with its falling apart at kT/h). They're forward rates, in the limit of high pressure, with any complex in a steady state. An error of 10 kJ/mol changes one eightfold at 300 °C. The shared entropies' error can be tenfold too, and isn't in the spread."}, "known_errors": ["Against measurements on small molecules, ωB97M-V missed three of our five marks. Its reaction enthalpies are off by 7 kJ/mol on average (8%) in 27 cases with no transition metal, which passed, and by 20 (24%) in 14 with one, which missed. Its 16 rates of abstraction are off threefold on average, which passed. Its 12 other rates are off twentyfold, and their changes between like cases by 106%, which missed. The worst are its only two of transition metals: Ti(NMe2)4 with NH3 is ten million times too slow, for no known reason, and Fe(CO)4 with H2, which changes spin, 20,000 times too fast. Its 20 activation energies are off by 7 kJ/mol (42%), which missed. In that order CCSD(T), which lacks that Ti case, is off by 6%, 16%, elevenfold, eightfold and 21%. Four more cases have no calculated rate. Nearly all the rates are of silanes and germanes, and none is of Mo, W, Ru, Rh or Ir, nor of an exchange between centres, a silylation, an addition to an oxo or a transfer of O.", "In 47 random cases with a rate, most of them small, a separate search from other random starts gave one over ten times higher in 1 (2%), by 300,000 times, and over ten times lower in 2.", "DFT refines only the potential's lowest saddle for a stage, unless that fails. "], "molecules": {"SiH2I2": {"spin": "singlet", "reacting_bonds": ["Si–I 2.41 Å, order 1.18"], "charges_e": ["Si +0.24"], "dipole_D": 0.84, "symmetry_number": 2}, "CH3C(O)OH": {"spin": "singlet", "reacting_bonds": ["H–O 0.97 Å, order 0.95"], "dipole_D": 1.77, "symmetry_number": 1}, "SiH2IOC(CH3)(O)": {"spin": "singlet", "reacting_bonds": ["Si–O 1.68 Å, order 1.02; summed over that group's 2 donor atoms, 1.10"], "charges_e": ["Si +0.36"], "dipole_D": 2.47, "symmetry_number": 1}, "HI": {"spin": "singlet", "reacting_bonds": ["H–I 1.61 Å, order 0.99"], "dipole_D": 0.51, "symmetry_number": 1}}, "reaction_enthalpy_at_298_K_kJ_mol": {"ωB97M-V": -12.7, "PW6B95-D3(BJ)": -6.1, "PBE0-D3(BJ)": 1.4, "r²SCAN-D4": -8.6, "CCSD(T)": -12.1, "range": "14.1 kJ/mol, 172% of their mean size", "signs": "too near zero to tell"}, "of_which_zero_point_kJ_mol": -12.4, "reaction_entropy_at_298_K_J_mol_K": -17.9, "ωB97M-V_reaction_free_energy_at_1_bar_kJ_mol": {"100 °C": -5.9, "200 °C": -3.9, "300 °C": -2.1, "400 °C": -0.3}, "paths": [{"whole_spin": "singlet", "tries": 192, "path": "The lowest found. A lower one may exist.", "stages": [{"saddle_between": "the reactants' complex and the products' complex, by descents in DFT", "imaginary_mode_cm-1": "85i", "enthalpy_over_the_free_reactants_at_298_K_kJ_mol": {"ωB97M-V": 42.6, "PW6B95-D3(BJ)": 43.4, "PBE0-D3(BJ)": 37.8, "r²SCAN-D4": 35.3, "CCSD(T)": 49.3, "range": "14.0 kJ/mol, 34% of their mean size", "signs": "agree"}, "of_which_zero_point_kJ_mol": 4.6, "entropy_at_298_K_J_mol_K": -180.9, "parting": ["Si–I 2.64 Å, order 0.81", "H–O 1.00 Å, order 0.83"], "forming": ["Si–O 1.86 Å, order 0.65", "H–I 2.37 Å, order 0.20"], "charge_on_the_first_reactants_atoms_e": -0.29, "structure_Å": "I 0.00 0.00 0.00; Si -0.69 0.11 -2.44; H -1.43 1.36 -2.19; H -1.54 -1.07 -2.66; I -0.45 1.00 -4.91; C 3.25 -1.17 -2.43; H 4.20 -0.82 -2.84; H 3.27 -1.11 -1.33; H 3.04 -2.21 -2.70; C 2.12 -0.31 -2.87; O 0.94 -0.72 -2.74; O 2.41 0.86 -3.35; H 1.61 1.27 -3.77"}], "lowest_complexes_found": [{"what": "the products' complex", "enthalpy_over_the_free_reactants_at_298_K_kJ_mol": {"ωB97M-V": -23.1, "PW6B95-D3(BJ)": -16.9, "PBE0-D3(BJ)": -9.9, "r²SCAN-D4": -18.3, "range": "13.2 kJ/mol, 77% of their mean size", "signs": "agree"}, "entropy_at_298_K_J_mol_K": -132.8, "parting": ["Si–I 4.35 Å, order 0.00", "H–O 2.48 Å, order 0.00"], "forming": ["Si–O 1.68 Å, order 1.02; summed over that group's 2 donor atoms, 1.09", "H–I 1.61 Å, order 0.97"], "charge_on_the_first_reactants_atoms_e": 0.1}]}], "rates": {"°C": [100, 200, 300, 400], "log10_rate_constant_cm3_per_molecule_and_s": {"ωB97M-V": [-21.9, -20.4, -19.5, -18.8], "PW6B95-D3(BJ)": [-22.0, -20.5, -19.6, -18.9], "PBE0-D3(BJ)": [-21.2, -19.9, -19.1, -18.4], "r²SCAN-D4": [-20.8, -19.6, -18.8, -18.2], "CCSD(T)": [-22.8, -21.2, -20.1, -19.3], "range": [2.0, 1.6, 1.3, 1.1]}, "ωB97M-V_log10_chance_per_collision": [-12.4, -11.0, -10.1, -9.4], "ωB97M-V_limited_at_300_°C_by": "a saddle", "ωB97M-V_tunnelling_factor_at_the_highest_saddle": [1.0, 1.0, 1.0, 1.0]}, "run_times": ["search over shapes, conformers and spins, with the learned potential OrbMol-v2, 4 runs (2 to 11 atoms): 7 to 98 s each on 4 vCPUs (AMD EPYC, Intel Xeon).", "ωB97X-D3(BJ) relaxations and vibrations, and single points in four functionals, in PySCF, 3 runs (2 to 8 atoms): 11 to 142 s each on 4 vCPUs (AMD EPYC).", "ωB97X-D3(BJ) relaxations and vibrations, and single points in four functionals, in PySCF (11 atoms): 379 s on 8 vCPUs (AMD EPYC).", "search for a reaction's path, with the learned potential OrbMol-v2, 2 runs (13 atoms): 262 to 531 s each on 16 vCPUs (AMD EPYC).", "ωB97X-D3(BJ) saddle search and vibrations, and single points in four functionals, in PySCF, 2 runs (13 atoms): 3,381 to 5,240 s each on 8 vCPUs (AMD EPYC).", "ωB97X-D3(BJ) relaxation of a complex, its vibrations, and single points in four functionals, in PySCF (13 atoms): 3,106 s on 8 vCPUs (AMD EPYC).", "CCSD(T) in a triple-zeta basis, and MP2 in that and a quadruple-zeta one, in PySCF, 2 runs (13 atoms): 2,077 to 2,657 s each on 32 vCPUs (AMD EPYC).", "CCSD(T) in a triple-zeta basis, and MP2 in that and a quadruple-zeta one, in PySCF, 2 runs (5 to 8 atoms): 94 to 122 s each on 8 vCPUs (AMD EPYC).", "CCSD(T) in a triple-zeta basis, and MP2 in that and a quadruple-zeta one, in PySCF (11 atoms): 965 s on 16 vCPUs (AMD EPYC).", "CCSD(T) in a triple-zeta basis, and MP2 in that and a quadruple-zeta one, in PySCF (2 atoms): 5 s on 4 vCPUs (AMD EPYC)."]}